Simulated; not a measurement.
{"step": "CH2NH2* → CHNH2* + H*", "face": "MnP-type RhSi(011)", "method": "r²SCAN+rVV10 single points in two plane-wave PAW programs, our DFT code and VASP 6.6.1 (at 600 eV, mostly on its GW or hard potentials, with real-space projectors and from a rough start in RPBE), on a saddle and the minima on its two sides, as rev-vdW-DF2 made them from a learned potential's path. They share the slab of 96 atoms, the k-mesh and the smearing. Both values are without spin, so that they can be compared. rev-vdW-DF2 found no moment at the saddle, though r²SCAN may have a lower, magnetic state. The minima needn't be the lowest states of the reactants and products, and a star marks what is adsorbed. This tests the programs, and says nothing of the functional's own error.", "bonded": {"before": "C to 1 Si; N to 1 Rh", "top": "C to 1 Si; H to 1 Rh", "after": "C to 1 Si; H to 2 Rh"}, "top_above_the_minimum_before_it_eV": {"our DFT code": 0.879, "VASP": 0.876, "difference": "0.003 eV, 0.3% of their mean size"}, "top_above_the_minimum_after_it_eV": {"our DFT code": 0.242, "VASP": 0.244, "difference": "0.002 eV, 0.8% of their mean size"}, "run_times": ["r²SCAN+rVV10 single point on a slab in our DFT code, with a search for lower electronic states, 3 runs (102 atoms): 177 to 339 s each on 16 vCPUs (AMD EPYC, Intel Xeon)."]}